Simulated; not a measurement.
{"material": "C2/m CuAl(11-2) on I-42d CdSnAs₂(110)", "family": "metals on semiconductors and insulators", "design": {"substrate": "CdSnAs2", "film": "CuAl", "fit": 1}, "method": "One abrupt interface between two stoichiometric slabs in vacuum, at 0 K, with the film strained to the substrate. Indices are on the axes of each space group's standard setting. Each crystal was relaxed beforehand in r²SCAN+rVV10 in VASP. The learned potential PET-MAD ranked its faces and endings, and with D3 chose the arrangement, and but for magnetic metals and some other magnets set the film's thinning and inner displacements and each slab's far face, which DFT holds as they are. r²SCAN+rVV10 in our DFT code (PAW, 480 eV, dipole correction) relaxed up to 6 Å on each side of the interface, and the same atoms of each slab alone, for up to three pairs of endings. The values are those of the pair with the highest work of separation less the cost of its two cuts, which is the potential's less what the bare slabs gain in DFT. Band edges are those of the unstrained bulk crystals in HSE06, plus any spin–orbit shift from r²SCAN in VASP, lined up by the atoms' potentials in each slab's middle, and followed to the interface along any field there.", "check_against_measurements": {"summary": "The barriers were compared with published measurements on 249 pairs, whatever face was measured and with a pair's two barriers related by its measured gap, and were 0.45 eV off for electrons and 0.53 for holes (root mean square), with the largest misses on wide gaps. Their differences between two substrates under one metal beat predicting none, though for electrons only narrowly without the gaps of over 5 eV, but those between two metals on one substrate didn't: they were 0.44 eV off against 0.38, though 70% of those measured at 0.2 eV or more had the right sign. The works were compared with those of 62 pairs, mostly from liquid drops on ceramics or glass and then raised by 28% (the median by which the solid metals' calculated surface energies exceed their liquids' measured surface tensions), and were 0.76 J/m² too high on average, most of all on nitrides, SiC and diamond, and their differences were worse than predicting none (1.04 against 0.54 J/m²). The dipole is unchecked. Where two metals' barriers were calculated to differ by 0.65 eV or more, the measured difference was typically a third of that, so a ranking of metals is the calculation's, and may not hold in real contacts. The 25 electron barriers that were calculated at 0.6 eV or less, with 1.5 eV or more for holes, were 0.5 eV too low on average. About a fifth of the library was added after this comparison: most of its magnets, ordered alloys and semimetals, every crystal of over 24 atoms, and those with Pr, Nd or a noble gas. Eleven electron barriers with those metals, seven of them Cr's, were then 0.77 eV off, or 0.43 without Cr on BN, which was 2.2 eV too low. Three more were stopped unfinished.", "properties": {"electron barrier": {"bar": "missed, with an error in a change of substrate of 0.63 eV, against a bar of 0.40 and 1.31 for predicting no change", "least_change_taken_as_resolved": "0.65 eV"}, "hole barrier": {"bar": "missed, with an error in a change of substrate of 0.80 eV, against a bar of 0.40 and 1.71 for predicting no change", "least_change_taken_as_resolved": "0.8 eV"}}, "failed": {"a barrier's change between two metals on one substrate": "an error of 0.44 eV, against a bar of 0.40 and 0.38 for predicting no change", "work of separation": "an error in a change of 1.04 J/m², against a bar of 0.45 and 0.54 for predicting no change"}}, "known_limit": "Against measurements of liquid metals on crystals with a gap, this method's works of separation did worse than predicting no change. They are those of ideal, clean faces, and can be many times the measured ones, above all on diamond, SiC and nitrides. Our DFT code often warns that a k-mesh, which is shifted off Γ, lacks the crystal's symmetry. For 107 bulk crystals with that warning, the HSE06 gaps were within 0.1 eV of VASP's. Its effect on the slabs is untested.", "warnings": ["Nothing tests how far the two crystals would react in time, or whether this interface could be grown. Other faces, endings or oxygen contents can give very different values."], "caution": "Some of these results are doubtful; see the notes after them.", "substrate": {"formula": "CdSnAs2", "space_group": "I-42d", "lattice_lengths_A": [6.121, 6.121, 11.989], "face": "(110)", "cells_in_the_ending": 1, "outer_planes_before_relaxing": "CdSnAs₂, CdSnAs₂ at 2.2 Å", "on_the_relaxed_bare_face": "each element's outermost atom lies at a depth of 0.0 Å for As, 0.9 Å for Cd and 0.9 Å for Sn", "hse06_gap_eV": 0.19, "r2scan_rvv10_gap_without_spin_orbit_coupling_eV": 0.05, "spin_orbit_coupling_included": true, "bare_ionisation_energy_eV": 5.1, "bare_electron_affinity_eV": 4.91}, "film": {"formula": "CuAl", "space_group": "C2/m", "lattice_lengths_A": [11.932, 4.062, 6.834], "face": "(11-2)", "cells_in_the_ending": 1, "outer_planes_before_relaxing": "CuAl, CuAl₂ at 0.6 Å, CuAl at 0.9 Å, CuAl at 1.4 Å", "on_the_relaxed_bare_face": "each element's outermost atom lies at a depth of 0.0 Å for Cu and 0.2 Å for Al", "note": "The lattice lengths are the unstrained crystal's, and the bare levels the strained film's.", "bare_work_function_eV": 4.38}, "fit": "2 cells of CuAl(11-2) on 2 of CdSnAs₂(110), with [132] along [1-10], in 103.8 Å² and 188 atoms; the film is strained by +1.4% and −4.9% in the plane and +1.6% along its normal", "values": {"electron_barrier_eV": -0.27, "hole_barrier_eV": 0.46, "work_of_separation_J_per_m2": 1.46, "shortest_distance_across_A": 2.43, "interface_dipole_eV": -0.26}, "standard_errors": {"work_of_separation_J_per_m2": 0.05, "electron_barrier_eV": 0.27, "hole_barrier_eV": 0.27, "interface_dipole_eV": 0.28, "shortest_distance_across_A": 0.07}, "definitions": {"electron_barrier_eV": "The substrate's conduction edge less the Fermi level.", "hole_barrier_eV": "The Fermi level less the substrate's valence edge.", "work_of_separation_J_per_m2": "The energy to part the interface into two relaxed slabs, with the film still strained.", "shortest_distance_across_A": "The shortest distance between an atom of the substrate and one of the film.", "interface_dipole_eV": "How far joining raises the film's levels against the substrate's, from where a common vacuum level puts them.", "standard_errors": "Rough allowances for tied endings, a field in a slab, charge in r²SCAN's bands or a semimetal's gap on the k-mesh. They aren't statistical, and leave out the method's own error."}, "search": ["the learned potential PET-MAD, with D3's dispersion, relaxed 96 placings of 3 pairs of endings, and has a work of separation of 1.56 J/m² for this one", "CdSnAs₂ ends, before relaxing and in one cell of its face, in CdSnAs₂, CdSnAs₂ at 2.2 Å", "CuAl ends, before relaxing and in one cell of its face, in CuAl, CuAl₂ at 0.6 Å, CuAl at 0.9 Å, CuAl at 1.4 Å"], "other_endings": ["in the same DFT with CuAl ending in Cu, CuAl at 0.6 Å, CuAl₂ at 1.1 Å, CuAl at 1.5 Å, which ranks 0.02 J/m² behind: electron barrier −0.21 eV, hole barrier 0.40 eV, dipole −0.33 eV and work of separation 1.45 J/m², with a bare work function of 4.37 eV for CuAl and Cu–As nearest across (its joined cell's furthest atom, of Al, moved 0.60 Å; less sure, for charge in r²SCAN's own bands and a negative barrier)", "in the same DFT with CuAl ending in Cu, Cu at 0.6 Å, CuAl at 1.1 Å, CuAl₂ at 1.7 Å, which ranks 0.05 J/m² behind: electron barrier −0.31 eV, hole barrier 0.50 eV, dipole −0.38 eV and work of separation 1.57 J/m², with a bare work function of 4.23 eV for CuAl and Cu–As nearest across (its joined cell's furthest atom, of Sn, moved 0.84 Å; less sure, for charge in r²SCAN's own bands, a negative barrier and the start of a reaction or of mixing)", "another pair of endings ties with the first, in this ranking or in the potential's alone, so its values could have come first"], "bonding": "shortest distance across 2.43 Å (Al–As, the film's atom first); contacts within 1.17 times their covalent radii and 0.7 Å of both atoms' shortest: Al–As 4.8 per nm² at 2.43–2.79 Å, Cu–Sn 2.9 per nm² at 2.56–3.03 Å, Cu–Cd 2.9 per nm² at 2.58–3.03 Å, Cu–As 1.0 per nm² at 2.80 Å, Al–Cd 1.9 per nm² at 2.85–2.90 Å, Al–Sn 1.0 per nm² at 2.92 Å", "structure": {"cell_A": [[5.067, 7.018, 0.0], [-9.72, 7.018, 0.0], [0.0, 0.0, 50.4]], "symbols": "As Cd Sn As As Cd Sn As As Cd Sn As As Cd Sn As As Cd Sn As As Cd Sn As As Cd Sn As As Cd Sn As As Cd Sn As As Cd Sn As As Cd Sn As As Cd Sn As As Cd Sn As As Cd Sn As As Cd Sn As As Cd Sn As As Cd Sn As As Cd Sn As As Cd Sn As As Cd Sn As As Cd Sn As As Cd Sn As Cu Cu Al Al Cu Al Cu Al Al Cu Cu Cu Al Al Cu Al Cu Al Al Cu Cu Cu Al Al Cu Al Cu Al Al Cu Cu Cu Al Al Cu Al Cu Al Al Cu Cu Cu Al Al Cu Al Cu Al Al Cu Cu Cu Al Al Cu Al Cu Al Al Cu Cu Cu Al Al Cu Al Cu Al Al Cu Cu Cu Al Al Cu Al Cu Al Al Cu Cu Cu Al Al Cu Al Cu Al Al Cu Cu Cu Al Al Cu Al Cu Al Al Cu", "substrate_atoms": 88, "positions_from_the_learned_potential_A": [[2.46, 6.3, 7.36], [2.22, 3.85, 8.22], [-2.75, 7.2, 8.22], [-0.15, 2.71, 7.63], [-1.07, 6.18, 9.91], [1.46, 6.98, 9.75], [-1.19, 3.55, 9.88], [-5.97, 9.63, 9.95], [0.03, 2.66, 12.05], [-2.34, 7.03, 12.1], [2.51, 3.5, 12.08], [2.56, 6.13, 12.05], [-5.98, 9.63, 14.21], [-1.16, 3.51, 14.23], [1.37, 7.02, 14.23], [-1.1, 6.16, 14.25], [2.6, 6.16, 16.37], [-7.19, 10.53, 16.39], [-2.33, 7.02, 16.39], [0.04, 2.62, 16.41], [-1.12, 6.13, 18.54], [1.37, 7.02, 18.56], [-1.16, 3.51, 18.56], [-5.96, 9.67, 18.58], [0.06, 2.65, 20.7], [-2.33, 7.02, 20.72], [-7.19, 10.53, 20.72], [2.57, 6.13, 20.74], [-5.98, 9.63, 22.87], [-1.16, 3.51, 22.89], [1.37, 7.02, 22.89], [-1.1, 6.16, 22.91], [2.59, 6.15, 25.06], [2.53, 3.52, 25.03], [-2.3, 7.02, 25.07], [0.05, 2.64, 25.04], [-1.06, 6.16, 27.26], [1.48, 7.0, 27.3], [-1.21, 3.54, 27.14], [-6.01, 9.69, 27.24], [0.04, 2.44, 29.14], [-4.53, 13.77, 29.4], [-7.15, 10.42, 29.5], [2.19, 6.09, 29.76], [-4.93, 6.3, 7.36], [-5.17, 3.85, 8.22], [4.64, 7.2, 8.22], [-2.48, 9.73, 7.63], [-8.47, 6.18, 9.91], [-5.93, 6.98, 9.75], [-3.52, 10.57, 9.88], [1.42, 9.63, 9.95], [-2.3, 9.68, 12.05], [-0.01, 0.01, 12.1], [0.19, 10.52, 12.08], [-4.84, 6.13, 12.05], [1.41, 9.63, 14.21], [-3.49, 10.53, 14.23], [-6.02, 7.02, 14.23], [-8.49, 6.16, 14.25], [-4.8, 6.16, 16.37], [-4.86, 3.51, 16.39], [-9.72, 7.02, 16.39], [-2.29, 9.63, 16.41], [-3.45, 13.14, 18.54], [-6.02, 7.02, 18.56], [-3.49, 10.53, 18.56], [-3.63, 2.65, 18.58], [-2.26, 9.67, 20.7], [-4.65, 14.04, 20.72], [-4.86, 3.51, 20.72], [-4.82, 6.13, 20.74], [1.41, 9.63, 22.87], [-3.49, 10.53, 22.89], [-6.02, 7.02, 22.89], [-8.49, 6.16, 22.91], [-4.78, 6.15, 25.02], [0.19, 10.53, 25.02], [-0.02, 0.02, 25.02], [-2.29, 9.63, 25.07], [-3.45, 13.11, 27.14], [-6.04, 7.03, 27.15], [-3.52, 10.49, 27.2], [1.41, 9.62, 27.18], [-2.39, 9.74, 29.51], [-2.19, 7.01, 29.5], [-4.75, 3.48, 29.41], [-4.74, 6.1, 29.21], [-4.4, 6.94, 43.04], [-6.91, 10.44, 42.65], [3.73, 5.76, 42.4], [-8.31, 8.34, 42.47], [-3.59, 12.89, 42.18], [-4.6, 10.54, 42.26], [-5.85, 8.4, 41.84], [-6.23, 5.9, 41.89], [-3.38, 8.36, 41.28], [-2.52, 10.88, 41.26], [-0.31, 0.41, 40.82], [-7.64, 7.37, 40.23], [-6.74, 9.88, 40.14], [-4.07, 12.36, 39.79], [-4.28, 9.86, 39.64], [-5.42, 7.53, 39.52], [-6.58, 5.27, 39.32], [3.13, 6.27, 39.21], [0.76, 1.72, 38.8], [1.63, 4.25, 38.72], [-5.67, 11.28, 38.2], [-3.27, 11.28, 37.68], [-7.44, 6.77, 37.64], [-4.76, 9.24, 37.24], [-4.96, 6.75, 37.1], [-6.13, 4.45, 36.94], [2.63, 5.65, 36.78], [-7.29, 10.18, 36.65], [-4.61, 12.64, 36.24], [-8.78, 8.14, 36.21], [-6.38, 8.13, 35.69], [-3.96, 8.15, 35.16], [-3.09, 10.7, 35.07], [-5.45, 6.14, 34.68], [4.22, 7.11, 34.56], [3.05, 4.9, 34.26], [-7.74, 9.55, 34.26], [-8.01, 7.01, 34.14], [-5.27, 9.56, 33.74], [-4.42, 12.03, 33.57], [-2.0, 12.0, 33.04], [0.18, 1.52, 32.68], [-3.82, 7.56, 32.58], [3.83, 6.52, 31.92], [-6.23, 11.01, 31.99], [-7.33, 8.7, 31.87], [-8.47, 6.51, 31.71], [-3.59, 11.1, 31.32], [-6.03, 6.49, 31.22], [-5.07, 9.01, 31.17], [0.46, 3.44, 43.04], [-2.05, 6.93, 42.65], [-1.13, 9.27, 42.4], [-3.45, 4.83, 42.47], [1.27, 9.38, 42.18], [0.26, 7.03, 42.26], [-0.99, 4.89, 41.84], [-1.37, 2.39, 41.89], [1.48, 4.85, 41.28], [2.34, 7.37, 41.26], [-5.17, 3.92, 40.82], [-2.78, 3.86, 40.23], [-1.88, 6.37, 40.14], [0.79, 8.85, 39.79], [0.58, 6.35, 39.64], [-0.56, 4.02, 39.52], [-1.72, 1.76, 39.32], [-1.73, 9.78, 39.21], [-4.1, 5.22, 38.8], [-3.23, 7.76, 38.72], [-0.81, 7.77, 38.2], [1.59, 7.77, 37.68], [-2.58, 3.27, 37.64], [0.1, 5.73, 37.24], [-0.1, 3.24, 37.1], [-1.27, 0.94, 36.94], [-2.23, 9.16, 36.78], [-2.43, 6.67, 36.65], [0.27, 9.14, 36.27], [-3.91, 4.64, 36.2], [-1.51, 4.63, 35.68], [0.9, 4.63, 35.16], [1.78, 7.2, 35.09], [-0.61, 2.6, 34.69], [-0.62, 10.64, 34.61], [-1.78, 8.39, 34.35], [-2.84, 6.07, 34.22], [-3.12, 3.54, 34.1], [-0.38, 6.05, 33.73], [0.47, 8.56, 33.65], [2.85, 8.5, 33.01], [-4.63, 5.04, 32.71], [0.98, 3.99, 32.62], [-1.02, 9.99, 32.11], [-1.36, 7.52, 32.05], [-2.44, 5.28, 31.77], [-3.58, 3.05, 31.65], [1.11, 7.66, 31.44], [-1.13, 3.04, 31.2], [-0.13, 5.54, 31.15]], "relaxed_positions_A": [[2.46, 6.3, 7.36], [2.22, 3.85, 8.22], [-2.75, 7.2, 8.22], [-0.15, 2.71, 7.63], [-1.07, 6.18, 9.91], [1.46, 6.98, 9.75], [-1.19, 3.55, 9.88], [-5.97, 9.63, 9.95], [0.03, 2.66, 12.05], [-2.34, 7.03, 12.1], [2.51, 3.5, 12.08], [2.56, 6.13, 12.05], [-5.98, 9.63, 14.21], [-1.16, 3.51, 14.23], [1.37, 7.02, 14.23], [-1.1, 6.16, 14.25], [2.6, 6.16, 16.37], [-7.19, 10.53, 16.39], [-2.33, 7.02, 16.39], [0.04, 2.62, 16.41], [-1.12, 6.13, 18.54], [1.37, 7.02, 18.56], [-1.16, 3.51, 18.56], [-5.96, 9.67, 18.58], [0.06, 2.65, 20.7], [-2.33, 7.02, 20.72], [-7.19, 10.53, 20.72], [2.57, 6.13, 20.74], [-5.98, 9.63, 22.87], [-1.16, 3.51, 22.89], [1.37, 7.02, 22.89], [-1.1, 6.16, 22.91], [2.59, 6.14, 25.03], [2.53, 3.51, 25.04], [-2.3, 7.01, 25.08], [0.04, 2.64, 25.04], [-1.05, 6.18, 27.25], [1.51, 7.0, 27.28], [-1.21, 3.55, 27.15], [-6.0, 9.71, 27.25], [0.04, 2.4, 29.13], [-4.52, 13.7, 29.43], [-7.18, 10.42, 29.51], [2.21, 6.09, 29.75], [-4.93, 6.3, 7.36], [-5.17, 3.85, 8.22], [4.64, 7.2, 8.22], [-2.48, 9.73, 7.63], [-8.47, 6.18, 9.91], [-5.93, 6.98, 9.75], [-3.52, 10.57, 9.88], [1.42, 9.63, 9.95], [-2.3, 9.68, 12.05], [-0.01, 0.01, 12.1], [0.19, 10.52, 12.08], [-4.84, 6.13, 12.05], [1.41, 9.63, 14.21], [-3.49, 10.53, 14.23], [-6.02, 7.02, 14.23], [-8.49, 6.16, 14.25], [-4.8, 6.16, 16.37], [-4.86, 3.51, 16.39], [-9.72, 7.02, 16.39], [-2.29, 9.63, 16.41], [-3.45, 13.14, 18.54], [-6.02, 7.02, 18.56], [-3.49, 10.53, 18.56], [-3.63, 2.65, 18.58], [-2.26, 9.67, 20.7], [-4.65, 14.04, 20.72], [-4.86, 3.51, 20.72], [-4.82, 6.13, 20.74], [1.41, 9.63, 22.87], [-3.49, 10.53, 22.89], [-6.02, 7.02, 22.89], [-8.49, 6.16, 22.91], [-4.78, 6.15, 25.01], [0.18, 10.53, 25.03], [-0.03, 0.02, 25.02], [-2.29, 9.62, 25.06], [-3.47, 13.11, 27.13], [-6.07, 7.07, 27.11], [-3.5, 10.5, 27.2], [1.41, 9.62, 27.17], [-2.37, 9.74, 29.5], [-2.25, 6.99, 29.51], [-4.73, 3.49, 29.41], [-4.79, 6.1, 29.17], [-4.4, 6.92, 43.11], [-6.91, 10.41, 42.72], [3.73, 5.73, 42.47], [-8.31, 8.31, 42.55], [-3.59, 12.86, 42.25], [-4.6, 10.51, 42.34], [-5.84, 8.37, 41.91], [-6.23, 5.87, 41.97], [-3.37, 8.33, 41.36], [-2.51, 10.86, 41.34], [-0.31, 0.38, 40.89], [-7.64, 7.34, 40.31], [-6.73, 9.85, 40.21], [-4.07, 12.33, 39.86], [-4.28, 9.83, 39.71], [-5.42, 7.5, 39.59], [-6.57, 5.24, 39.4], [3.13, 6.25, 39.29], [0.77, 1.69, 38.88], [1.63, 4.22, 38.8], [-5.67, 11.25, 38.27], [-3.26, 11.25, 37.75], [-7.44, 6.75, 37.72], [-4.76, 9.22, 37.31], [-4.96, 6.72, 37.18], [-6.13, 4.42, 37.02], [2.63, 5.63, 36.86], [-7.29, 10.15, 36.72], [-4.6, 12.63, 36.3], [-8.78, 8.11, 36.26], [-6.37, 8.11, 35.75], [-3.97, 8.15, 35.19], [-3.09, 10.67, 35.12], [-5.43, 6.13, 34.74], [4.23, 7.12, 34.61], [3.06, 4.89, 34.31], [-7.72, 9.53, 34.31], [-8.01, 7.01, 34.18], [-5.27, 9.55, 33.76], [-4.4, 12.03, 33.62], [-1.99, 12.01, 33.09], [0.18, 1.52, 32.71], [-3.81, 7.54, 32.62], [3.83, 6.53, 31.98], [-6.22, 11.04, 32.01], [-7.35, 8.72, 31.88], [-8.46, 6.52, 31.74], [-3.57, 11.11, 31.32], [-6.0, 6.5, 31.24], [-5.08, 9.04, 31.21], [0.46, 3.41, 43.11], [-2.05, 6.9, 42.72], [-1.13, 9.24, 42.47], [-3.45, 4.8, 42.55], [1.27, 9.36, 42.25], [0.26, 7.0, 42.34], [-0.98, 4.86, 41.91], [-1.37, 2.36, 41.97], [1.49, 4.82, 41.36], [2.35, 7.35, 41.34], [-5.17, 3.89, 40.89], [-2.78, 3.83, 40.31], [-1.87, 6.34, 40.21], [0.79, 8.82, 39.86], [0.58, 6.32, 39.71], [-0.56, 3.99, 39.59], [-1.71, 1.73, 39.4], [-1.73, 9.76, 39.29], [-4.09, 5.2, 38.88], [-3.23, 7.73, 38.8], [-0.81, 7.75, 38.27], [1.6, 7.74, 37.75], [-2.58, 3.24, 37.72], [0.1, 5.71, 37.31], [-0.1, 3.22, 37.18], [-1.27, 0.91, 37.02], [-2.23, 9.14, 36.86], [-2.43, 6.64, 36.72], [0.28, 9.13, 36.33], [-3.91, 4.61, 36.25], [-1.51, 4.6, 35.74], [0.9, 4.63, 35.2], [1.78, 7.17, 35.14], [-0.6, 2.6, 34.74], [-0.62, 10.65, 34.66], [-1.77, 8.36, 34.41], [-2.82, 6.04, 34.28], [-3.13, 3.53, 34.14], [-0.36, 6.05, 33.75], [0.48, 8.56, 33.7], [2.85, 8.51, 33.06], [-4.64, 5.04, 32.73], [1.02, 4.0, 32.63], [-1.01, 9.99, 32.18], [-1.36, 7.54, 32.06], [-2.46, 5.28, 31.78], [-3.58, 3.05, 31.66], [1.15, 7.63, 31.48], [-1.12, 3.02, 31.2], [-0.15, 5.55, 31.16]], "largest_force_eV_per_A": 0.013}, "notes_on_the_results": {"warnings": ["r²SCAN inverts CdSnAs₂'s bands, at least with spin–orbit coupling, so its shifts are those of its p and s levels at Γ, which were told apart once beforehand. Its edges are less sure for that.", "The Fermi level has reached r²SCAN's own conduction band, whose carriers hold it back, so the barriers are less sure. The edges are read just behind the relaxed atoms.", "A negative barrier's size isn't reliable, since the edges were corrected after the charge had settled, and the k-mesh misses the band's extremum. It means that there is little or no barrier, and that the other is about the gap."]}, "run_times": ["structure search with the learned potential PET-MAD and D3 (188 atoms): 688 s on 16 vCPUs (AMD EPYC).", "r²SCAN+rVV10 potentials and edges of a bulk crystal in our DFT code (8 atoms): 7 s on 16 vCPUs (AMD EPYC).", "HSE06 band edges of a bulk crystal in our DFT code (8 atoms): 13 s on 16 vCPUs (AMD EPYC).", "r²SCAN+rVV10 relaxation of a slab in our DFT code, 7 runs (88 to 188 atoms): 105 to 812 s each on 16 vCPUs (AMD EPYC).", "r²SCAN+rVV10 single point of a slab in our DFT code, 3 runs (188 atoms): 344 to 560 s each on 60 vCPUs (Intel Xeon).", "r²SCAN+rVV10 single point of a slab in our DFT code, 4 runs (88 to 100 atoms): 149 to 225 s each on 16 vCPUs (AMD EPYC, Intel Xeon)."]}